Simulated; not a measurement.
{"formula": "CaLaPdSi3", "space_group": "Fmmm", "property": "Bader charges", "method": {"name": "r²SCAN, with Bader's analysis of the density", "program": "our DFT code", "known_error": "In our tests on over 100 crystals, our DFT code's and VASP's mean charges of an element differed by 0.01 e in the median, and by about 0.3 e at most, in perchlorates, where our DFT code's match a calculation with all the electrons."}, "notes": ["Sites are numbered by element in the order of the structure's list, and are given only where an element's atoms differ by 0.05 e or more.", "A Bader charge is not an oxidation state: in a salt it's usually smaller, and in an alloy it also counts how the atoms share the space.", "Our own script averages the atoms' charges, and gives any maximum of the density on a bond between two like atoms of a non-metal or metalloid to those atoms.", "Electrons between the atoms, as in an electride, count as an atom's unless the density has a maximum there."], "values": {"mean_charges_e": {"Ca": 1.44, "La": 1.52, "Pd": -1.15, "Si": -0.6}, "charges_of_unlike_sites_e": {"Si1": -0.57, "Si2": -0.62}, "mean_basin_volumes_Å3": {"Ca": 14.1, "La": 22.1, "Pd": 25.5, "Si": 22.4}}, "structure": {"cell": {"a": 8.304, "b": 8.713, "c": 14.234}, "sites": [["Ca", "8f", 0.25, 0.25, 0.25], ["La", "8h", 0, 0.2529, 0], ["Pd", "8i", 0, 0, 0.1659], ["Si", "8i", 0, 0, 0.3332], ["Si", "16n", 0.247, 0, 0.4162]], "relaxed_in": "r²SCAN", "starting_structure": "a guess, made by putting other elements into another crystal's structure, and relaxing or resizing it with learned potentials"}, "ground_state": {"method": "r²SCAN", "program": "our DFT code", "energy_above_hull_meV_per_atom": 0, "magnetic_order": "none"}, "run_times": {"this_property": ["Our DFT code, r²SCAN single point with Bader charges (12 atoms, 360 k-points): 10 s on 16 vCPUs (AMD EPYC)."]}}